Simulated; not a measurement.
{"subject": "Diffusion of W in place of Al, with one Al vacancy, along the coincidence interface of Al3Sc(111) with O-terminated α-quartz SiO2(0001)", "series": ["Vacancies, alone or with a guest, diffusing along the coincidence interface of Al3Sc(111) with O-terminated α-quartz SiO2(0001), in which the moving element changes", "Diffusion of W in place of Al, with one Al vacancy, along interfaces of Al3Sc (L12), in which the liner or cap changes"], "method": "Plane-wave PAW r²SCAN in our DFT code, at a cutoff of 540 eV, with no spin–orbit coupling, zero-point energy, tunnelling or entropy. The periodic cell has 148 sites and one defect, 10.0 Å from its images. Its size is fixed, as are the atoms at its second interface, 15.5 Å away through the Al3Sc and 10.6 Å on the other side. The perfect crystal's cell has 108 sites, and meshes that are about as dense. A learned potential proposed the defect's forms and the hops between them, some of several atoms at once, from 4.5 Å into the Al3Sc, where heights are negative, to 1.0 Å beyond the interface. The guest wasn't tried on the sites of the SiO2 or inside that, where it may lie lower. An optimiser of ours then relaxed on r²SCAN's forces the forms that might be lowest, and the forms and saddles of the lowest routes, aiming at 0.03 eV/Å, on 4 k-points and with a Gaussian smearing of 0.25 eV. Those runs had no spin. It passed by those of the host's hops that the potential, corrected by the case's DFT results, put about 0.3 eV or more under their route's top. For some lesser hop it found only a path that stays under the route's top, and no saddle. Hops in which atoms pass from site to site in a ring round the cell, or that take an antisite about half its width from the rest of the defect, were left out. Each relaxed hop was traced from end to end, in steps that move no atom by more than about 1 Å, so a short one may have no points but its ends and its top. No frequencies were calculated. Each energy is a single point on 27 k-points, with a search for lower electronic states, extrapolated from a smearing of 0.15 eV. There the program solves a few k-points and interpolates to the rest, and the search's trials take a coarser mesh. The other methods are such single points on r²SCAN's deciding structures, on 27 k-points, scaled to their own volume of Al3Sc: PBEsol (510 eV, lengths × 0.9961) and RPBE (510 eV, lengths × 1.0128). Lengths, charges and moments are r²SCAN's. A route is a chain of hops that carries W on without end, at least partly along the named direction, and its migration barrier is its highest point over that defect's lowest form. A guest and its vacancy or extra atom travel together, within about half the cell's width, so routes on which they part are left out. Of the host's atoms only Al was sent from site to site, so forms and routes with antisites weren't sought, though any that turned up count. They could raise or lower the barrier. Each migration barrier counts from the lowest state in its own cell, so where the interface binds the mover it can have a higher one than the crystal and still carry more.", "known_errors": "In random cases without a gap, a second search, twice as hard and on another potential, changed the easiest direction's value by 0.03 eV on average (2% of the mean value), and by over 0.1 eV in 4 of 32, and the other direction's by 0.02 eV on average (1% of the mean value), and by over 0.1 eV in 3 of 32. In tests, mostly of metals' grain boundaries, a new search in a cell of about twice the area changed the easiest direction's value by 0.15 eV on average (8% of the mean value), and by over 0.1 eV in 7 of 12, and the other direction's by 0.13 eV on average (6% of the mean value), and by over 0.1 eV in 3 of 11. One ordered boundary or interface at 0 K isn't a real one, which is more disordered and has many routes. ", "lab_check": "This sort missed its lab check, of activation energies along wires' interfaces. Differences between liners or caps were off by 0.39 eV, or 128% of their measured size. Real liners and caps are often amorphous, and ours are crystals.", "clean_interface": {"method": "r²SCAN", "surface_cells_of_wire_and_partner": [3, 4], "angle_between_their_shortest_lattice_vectors_deg": 30.0, "wire_strain_percent": 0, "partner_principal_strains_percent": [1.7, 1.7], "wire_thickness_A": 15.5, "partner_thickness_A": 10.6, "wire_atoms_in_a_full_layer": 12, "wire_atoms_added_at_the_interface": 8, "wires_outer_layers": [{"atoms": 8, "spacing_from_the_partners_first_layer_A": 1.27}], "pairs_across_the_interface": {"Al-O": {"shortest_A": 1.75, "within_2.24_A": {"pairs_per_nm2": 10.4, "mean_A": 1.86}}, "Al-Si": {"shortest_A": 2.98}, "Sc-O": {"shortest_A": 2.05, "within_2.83_A": {"pairs_per_nm2": 6.9, "mean_A": 2.21}}, "Sc-Si": {"shortest_A": 3.06, "within_3.37_A": {"pairs_per_nm2": 2.3, "mean_A": 3.07}}}, "work_of_parting_one_layer_within_the_wire_J_m2": 2.08, "partner": "Every layer of it has distorted, by 0.23 to 0.9 Å.", "found_by": "learned potentials' searches over translations and the number of the wire's formula units, with the lowest forms relaxed in r²SCAN. The orientation and termination were chosen, and the interface was kept sharp."}, "doubts": ["Some of these results are doubtful; see the notes after them."], "in_the_perfect_crystal": [{"defect": "W in place of Al, with one Al vacancy", "searched": {"PET-MAD": {"starts": 30, "forms": 9, "paths": 16}, "r²SCAN": {"forms": 2, "paths": 1}}, "forms": [{"form": "A", "W": {"neighbours_A": {"Al": [2.78, 2.78, 2.79, 2.79, 2.79, 2.79, 2.81, 2.81], "Sc": [2.89, 2.89, 2.94, 2.94]}, "next_atom_beyond_those_A": 4.08, "Voronoi_volume_A3": 16.1, "from_the_nearest_Al_site_A": 0.03, "Bader_charge_e": -2.0}, "emptiest_Al_site_before_it_was_emptied": {"neighbours_A": {"Sc": [2.89, 2.89, 2.89, 2.89], "Al": [2.89, 2.89, 2.89, 2.89, 2.89, 2.89, 2.89, 2.89]}, "next_atom_beyond_those_A": 4.09, "Voronoi_volume_A3": 17.1}, "nearest_atom_to_that_site_now_A": 2.86, "W_to_that_A": 4.06, "over_the_lowest_form_eV": {"r²SCAN": 0.0}}, {"form": "B", "W": {"neighbours_A": {"Al": [2.76, 2.76, 2.78, 2.8, 2.8, 2.8, 2.8], "Sc": [2.9, 2.9, 2.91, 2.91]}, "next_atom_beyond_those_A": 4.07, "Voronoi_volume_A3": 17.2, "from_the_nearest_Al_site_A": 0.02, "Bader_charge_e": -1.92}, "emptiest_Al_site_before_it_was_emptied": {"neighbours_A": {"Sc": [2.89, 2.89, 2.89, 2.89], "Al": [2.89, 2.89, 2.89, 2.89, 2.89, 2.89, 2.89, 2.89]}, "next_atom_beyond_those_A": 4.09, "Voronoi_volume_A3": 17.1}, "nearest_atom_to_that_site_now_A": 2.78, "W_to_that_A": 2.9, "over_the_lowest_form_eV": {"r²SCAN": 0.73}}], "main_hops": [{"hop": 1, "between_forms": ["B", "B"], "atoms_that_move_A": [["W", 2.91]], "W_at_the_top": {"neighbours_A": {"Al": [2.53, 2.53, 2.81, 2.81], "Sc": [2.79, 2.79]}, "next_atom_beyond_those_A": 3.34, "Voronoi_volume_A3": 20.9, "Bader_charge_e": -2.0}, "top_over_its_two_ends_eV": {"r²SCAN": [1.6, 1.6]}, "top_over_the_lowest_form_eV": {"r²SCAN": 2.34}}], "lowest_route_in_any_direction": {"hops_in_a_repeat": 6, "repeat_A": 4.09, "highest_hop": 1, "migration_barrier_eV": {"r²SCAN": 2.34, "PBEsol": 2.22, "RPBE": 2.18}}}], "at_the_interface": [{"defect": "W in place of Al, with one Al vacancy", "searched": {"PET-MAD": {"starts": 242, "forms": 268, "paths": 366}, "r²SCAN": {"forms": 44, "paths": 8, "further_tops_looked_at": 11}}, "forms": [{"form": "A", "W": {"height_A": -3.49, "neighbours_A": {"Al": [2.57, 2.61, 2.62, 2.75, 2.75, 2.76, 2.8, 2.85, 2.87], "Sc": [2.84]}, "next_atom_beyond_those_A": 3.81, "Voronoi_volume_A3": 15.7, "from_the_nearest_Al_site_A": 2.43}, "antisites": ["W on Sc, 2.8 Å from the empty site"], "atoms_between_sites": ["Al", "Sc"], "element_of_the_empty_site": "Al", "emptiest_Al_site_before_it_was_emptied": {"height_A": -0.48, "neighbours_A": {"O": [1.75, 1.96]}, "next_atom_beyond_those_A": 2.65, "Voronoi_volume_A3": 16.7}, "nearest_atom_to_that_site_now_A": 1.55, "W_to_that_A": 3.14, "host_atoms_well_off_their_sites": 2, "over_the_lowest_form_eV": {"r²SCAN": 0.0}}, {"form": "B", "W": {"height_A": -2.81, "neighbours_A": {"Al": [2.69, 2.81, 2.82, 2.82, 2.86, 2.92, 3.01], "Sc": [2.94, 2.98, 2.98]}, "next_atom_beyond_those_A": 3.51, "Voronoi_volume_A3": 19.1, "from_the_nearest_Al_site_A": 0.13}, "emptiest_Al_site_before_it_was_emptied": {"height_A": -3.14, "neighbours_A": {"Al": [2.64, 2.76, 2.8, 2.8, 2.81, 2.88, 3.04, 3.05], "Sc": [2.88, 2.89, 2.94]}, "next_atom_beyond_those_A": 3.91, "Voronoi_volume_A3": 17.4}, "nearest_atom_to_that_site_now_A": 2.22, "W_to_that_A": 2.91, "over_the_lowest_form_eV": {"r²SCAN": 2.47}}, {"form": "C", "W": {"height_A": -2.88, "neighbours_A": {"Al": [2.55, 2.6, 2.77, 2.78, 2.83, 2.91, 2.93], "Sc": [2.92, 2.97, 3.01]}, "next_atom_beyond_those_A": 3.87, "Voronoi_volume_A3": 18.3, "from_the_nearest_Al_site_A": 0.34}, "emptiest_Al_site_before_it_was_emptied": {"height_A": -2.83, "neighbours_A": {"Al": [2.83, 2.83, 2.87, 2.87, 2.99, 3.02, 3.04, 3.08], "Sc": [2.88, 2.89, 3.05]}, "next_atom_beyond_those_A": 3.91, "Voronoi_volume_A3": 19.2}, "nearest_atom_to_that_site_now_A": 2.7, "W_to_that_A": 2.87, "over_the_lowest_form_eV": {"r²SCAN": 2.87}}], "main_hops": [{"hop": 1, "between_forms": ["B", "C"], "atoms_that_move_A": [["W", 2.74], ["Al", 0.9], ["O", 0.87]], "W_at_the_top": {"height_A": -3.0, "neighbours_A": {"Al": [2.47, 2.68, 2.77, 2.83, 2.97], "Sc": [2.74, 2.74]}, "next_atom_beyond_those_A": 3.38, "Voronoi_volume_A3": 20.3}, "top_over_its_two_ends_eV": {"r²SCAN": [1.48, 1.08]}, "top_over_the_lowest_form_eV": {"r²SCAN": 3.95}}], "lowest_route_along_[10-1]": {"hops_in_a_repeat": 19, "repeat_A": {"[10-1]": 8.67, "[-12-1]": 5.01}, "highest_hop": 1, "migration_barrier_eV": {"r²SCAN": 3.95, "PBEsol": 3.59, "RPBE": 3.77}}, "lowest_route_along_[-12-1]": {"hops_in_a_repeat": 19, "repeat_A": {"[10-1]": 8.67, "[-12-1]": 5.01}, "highest_hop": 1, "migration_barrier_eV": {"r²SCAN": 3.95, "PBEsol": 3.59, "RPBE": 3.77}}}], "result": {"in the perfect crystal": {"migration_barrier_eV": {"r²SCAN": 2.34, "PBEsol": 2.22, "RPBE": 2.18}}, "along [10-1]": {"migration_barrier_eV": {"r²SCAN": 3.95, "PBEsol": 3.59, "RPBE": 3.77}}, "along [-12-1]": {"migration_barrier_eV": {"r²SCAN": 3.95, "PBEsol": 3.59, "RPBE": 3.77}}, "segregation_energy_eV_negative_if_bound": {"r²SCAN": -2.54, "PBEsol": -2.34, "RPBE": -2.39}, "easiest_top_over_the_lowest_state_in_the_perfect_crystal_eV": {"r²SCAN": 1.41, "PBEsol": 1.25, "RPBE": 1.37}, "easiest_direction_less_the_perfect_crystal_eV": {"r²SCAN": 1.61, "PBEsol": 1.37, "RPBE": 1.59}, "agreement": "The methods agree on the sign. In r²SCAN, PBEsol and RPBE the migration barrier is higher along the interface. They span 0.24 eV, or 15% of the largest.", "with_the_segregation_energy_counted": {"about": "That difference plus the segregation energy is the change in the activation energy of the flux that this defect carries, while it's dilute and in equilibrium with the perfect crystal. A strongly bound one soon fills its sites, and then gains less. Another defect may carry more.", "easiest_direction_less_the_perfect_crystal_eV": {"r²SCAN": -0.93, "PBEsol": -0.98, "RPBE": -0.8}, "agreement": "The methods agree on the sign. In r²SCAN, PBEsol and RPBE that flux has a lower activation energy along the interface. They span 0.18 eV, or 18% of the largest."}, "second_code": "On the same structures and the relaxations' k-points, r²SCAN gives the easiest route a migration barrier of 3.92 eV in our DFT code and 3.94 eV in VASP, 0% apart.", "log10_rates": {"about": "The common logarithm of (kT/h) exp(−E/kT), per second, with that migration barrier as E. The prefactor is assumed, and entropies and correlation are left out, so it may be off by a few powers of ten. It's for a defect that is already there.", "at_100_C": {"easiest direction": {"r²SCAN": -40.5, "PBEsol": -35.6, "RPBE": -38.0, "spread": 4.9}, "perfect crystal": {"r²SCAN": -18.7, "PBEsol": -17.1, "RPBE": -16.6, "spread": 2.1}}, "at_400_C": {"easiest direction": {"r²SCAN": -16.4, "PBEsol": -13.7, "RPBE": -15.1, "spread": 2.7}, "perfect crystal": {"r²SCAN": -4.4, "PBEsol": -3.5, "RPBE": -3.2, "spread": 1.2}}}}, "structures": {"of": "W in place of Al, with one Al vacancy, at the interface, relaxed in r²SCAN", "cell_A": [[8.6688, 5.0049, 0.0], [-8.6688, 5.0049, 0.0], [-0.9895, 0.6145, 26.0755]], "interface_at_z_A": 13.04, "symbols": "Sc Sc Sc Si Si Si Si O O O O O O O O Al Al Al Al Al Al Al Al Al Sc Sc Sc Sc Sc Sc Sc Sc Sc Sc Sc Sc Sc Sc Sc O O O O O O O O Si Si Si Si O O O O O O O O Si Si Si Si O O O O O O O O Si Si Si Si O O O O O O O O Si Si Si Si O O O O O O O O Sc Sc Al Al Al Al Al Al Al Al Al Al Al Al Al Al Al Al Al Al Al Al Al Al Al Al Al Al Al Al Al Al Al Al Al Al Al Al Al Al Al Al Al Al Al Al Al Al Al Al Al W", "lowest_form_A": [[6.62, 5.9, 24.07], [3.77, 0.8, 24.43], [0.77, 5.94, 24.16], [2.35, 1.06, 21.57], [6.81, -1.49, 21.54], [7.24, 3.11, 21.75], [2.38, 6.01, 21.69], [2.1, 2.58, 21.96], [6.52, -0.01, 22.06], [7.32, 4.43, 22.68], [1.9, 7.37, 22.42], [2.56, 5.07, 23.05], [7.75, 2.05, 22.97], [7.21, -2.46, 22.8], [2.21, 0.18, 22.99], [-0.45, 3.31, 24.2], [0.95, 0.93, 24.43], [4.86, -1.76, 24.42], [5.02, 3.24, 24.4], [6.53, 0.67, 23.71], [2.22, 3.28, 23.62], [2.31, 8.43, 23.85], [3.84, 5.72, 24.38], [-0.73, 8.46, 24.28], [1.83, 8.46, 0.44], [7.61, -1.44, 0.41], [4.69, 3.48, 0.66], [4.72, 6.81, 2.92], [1.85, 1.83, 2.9], [7.63, 1.84, 2.88], [7.63, 5.15, 5.27], [4.75, 0.12, 5.28], [1.86, 5.15, 5.26], [1.86, 8.44, 7.61], [7.63, -1.56, 7.64], [4.75, 3.44, 7.7], [4.75, 6.72, 10.18], [1.88, 1.77, 9.87], [7.08, 1.57, 12.3], [3.66, 3.14, 13.46], [-0.46, 5.61, 13.59], [0.25, 0.22, 13.4], [4.02, -2.2, 13.32], [0.81, 3.28, 13.4], [5.39, 1.13, 13.56], [6.09, 6.25, 13.77], [1.37, 7.94, 14.11], [0.18, 4.42, 14.4], [4.41, 2.04, 14.46], [4.78, 6.87, 14.44], [0.43, 9.12, 14.62], [3.29, 1.02, 15.04], [7.7, -1.61, 15.05], [7.64, 3.53, 15.02], [3.71, 5.78, 14.99], [1.25, 4.88, 15.52], [5.19, 2.8, 15.63], [5.23, -2.18, 15.69], [1.01, -0.0, 15.87], [2.44, 0.59, 16.35], [6.65, -1.74, 16.31], [6.59, 3.33, 16.24], [2.6, 5.5, 16.15], [2.32, 1.89, 17.29], [6.51, -0.28, 16.98], [6.32, 4.74, 16.95], [2.27, 6.9, 16.9], [3.18, 4.42, 17.21], [7.15, 2.25, 17.3], [7.18, -2.83, 17.39], [3.19, -0.59, 17.14], [2.79, 3.17, 18.16], [6.98, 0.83, 18.06], [6.95, 5.73, 18.07], [2.79, 8.05, 17.9], [4.07, 2.82, 19.1], [-0.27, 5.42, 18.68], [-0.33, 10.11, 18.59], [4.11, 7.54, 18.66], [1.54, 3.56, 19.07], [5.85, 0.91, 19.21], [5.93, 5.81, 19.33], [1.62, 8.36, 18.96], [0.43, 4.46, 19.79], [4.89, 1.84, 20.11], [4.8, 6.82, 19.91], [0.53, 9.3, 19.68], [3.84, 0.9, 20.92], [-0.67, 3.49, 20.44], [-0.4, 8.28, 20.52], [3.69, 6.01, 20.77], [1.11, 5.42, 20.9], [5.79, 2.74, 21.13], [5.47, -2.1, 20.86], [1.26, 0.4, 20.58], [4.43, -0.32, 12.47], [7.79, -3.13, 13.05], [3.27, 0.98, 0.59], [4.72, -1.48, 0.64], [0.36, 1.04, 0.52], [0.38, 6.02, 0.5], [1.86, 3.56, 0.5], [6.15, 1.04, 0.62], [6.19, 6.0, 0.58], [7.57, 3.54, 0.48], [3.34, 6.0, 0.44], [6.19, -0.7, 2.91], [7.63, -3.17, 2.88], [3.27, -0.69, 2.91], [3.27, 4.33, 2.91], [4.73, 1.81, 2.95], [0.39, 4.33, 2.87], [0.4, 9.34, 2.88], [1.84, 6.82, 2.87], [6.18, 4.33, 2.95], [0.4, 2.64, 5.25], [1.85, 0.14, 5.26], [6.19, -2.38, 5.28], [6.18, 2.64, 5.26], [7.63, 0.13, 5.24], [3.3, 2.64, 5.28], [3.31, 7.63, 5.29], [4.74, 5.14, 5.31], [0.42, 7.65, 5.22], [3.36, 0.92, 7.63], [4.75, -1.58, 7.69], [0.37, 0.93, 7.64], [0.44, 5.93, 7.56], [1.85, 3.46, 7.61], [6.17, 0.92, 7.61], [6.18, 5.95, 7.71], [7.64, 3.45, 7.55], [3.32, 5.96, 7.7], [6.29, -0.65, 10.24], [7.66, -3.25, 10.08], [3.3, -0.79, 9.94], [3.09, 4.36, 10.06], [4.91, 1.74, 10.08], [0.36, 4.38, 9.99], [0.39, 9.16, 9.97], [6.4, 4.12, 10.08], [4.7, 3.78, 11.98], [2.32, 7.79, 12.62], [10.38, 1.76, 10.2], [2.17, 2.88, 12.34], [1.6, 0.23, 12.07], [-0.96, 6.75, 9.54]], "top_of_the_easiest_route_A": [[6.62, 5.9, 24.07], [3.77, 0.8, 24.43], [0.77, 5.94, 24.16], [2.35, 1.06, 21.57], [6.81, -1.49, 21.54], [7.24, 3.11, 21.75], [2.38, 6.01, 21.69], [2.1, 2.58, 21.96], [6.52, -0.01, 22.06], [7.32, 4.43, 22.68], [1.9, 7.37, 22.42], [2.56, 5.07, 23.05], [7.75, 2.05, 22.97], [7.21, -2.46, 22.8], [2.21, 0.18, 22.99], [-0.45, 3.31, 24.2], [0.95, 0.93, 24.43], [4.86, -1.76, 24.42], [5.02, 3.24, 24.4], [6.53, 0.67, 23.71], [2.22, 3.28, 23.62], [2.31, 8.43, 23.85], [3.84, 5.72, 24.38], [-0.73, 8.46, 24.28], [1.78, 8.45, 0.45], [7.56, -1.45, 0.42], [4.64, 3.46, 0.66], [4.63, 6.78, 2.94], [1.74, 1.8, 2.88], [7.55, 1.81, 2.9], [7.48, 5.1, 5.31], [4.62, 0.09, 5.29], [1.75, 5.12, 5.3], [1.69, 8.37, 7.72], [7.47, -1.62, 7.7], [4.55, 3.29, 7.53], [4.51, 7.09, 10.2], [1.72, 1.92, 9.87], [7.52, 1.78, 9.92], [3.28, 3.29, 13.82], [-0.53, 5.84, 13.93], [0.3, 0.55, 13.47], [4.01, -1.99, 13.41], [0.83, 3.74, 13.21], [5.26, 1.69, 13.27], [6.08, 6.36, 13.55], [1.03, 8.04, 13.69], [0.26, 4.58, 14.47], [4.32, 2.29, 14.46], [4.82, 7.0, 14.39], [0.44, 9.33, 14.54], [3.67, 0.92, 15.08], [7.9, -1.59, 15.08], [7.7, 3.8, 15.11], [3.82, 5.88, 14.99], [1.36, 4.96, 15.57], [5.24, 2.96, 15.59], [5.42, -2.16, 15.63], [1.34, -0.11, 15.75], [2.68, 0.59, 16.32], [6.81, -1.71, 16.31], [6.62, 3.44, 16.26], [2.73, 5.58, 16.16], [2.43, 1.96, 17.14], [6.61, -0.26, 16.96], [6.29, 4.8, 17.05], [2.37, 7.02, 16.84], [3.26, 4.52, 17.26], [7.18, 2.3, 17.26], [7.28, -2.81, 17.41], [3.33, -0.52, 17.29], [2.82, 3.21, 18.12], [7.0, 0.88, 18.04], [7.01, 5.76, 18.13], [2.86, 8.09, 17.94], [4.04, 2.84, 19.11], [-0.26, 5.48, 18.7], [-0.27, 10.09, 18.56], [4.16, 7.48, 18.66], [1.5, 3.55, 18.97], [5.84, 0.96, 19.15], [6.04, 5.87, 19.43], [1.68, 8.34, 19.0], [0.43, 4.46, 19.76], [4.88, 1.85, 20.1], [4.84, 6.81, 19.95], [0.56, 9.28, 19.69], [3.84, 0.9, 20.91], [-0.68, 3.5, 20.42], [-0.4, 8.28, 20.52], [3.72, 6.0, 20.8], [1.15, 5.39, 20.87], [5.8, 2.73, 21.12], [5.44, -2.07, 20.9], [1.26, 0.4, 20.59], [4.53, -0.08, 12.45], [8.04, -2.72, 12.81], [3.23, 0.96, 0.6], [4.67, -1.5, 0.64], [0.31, 1.02, 0.52], [0.33, 6.01, 0.51], [1.8, 3.56, 0.52], [6.1, 1.03, 0.63], [6.14, 5.99, 0.59], [7.52, 3.53, 0.49], [3.29, 5.99, 0.44], [6.1, -0.73, 2.93], [7.53, -3.2, 2.9], [3.17, -0.72, 2.93], [3.17, 4.31, 2.92], [4.64, 1.77, 2.94], [0.3, 4.3, 2.89], [0.3, 9.31, 2.9], [1.75, 6.8, 2.9], [6.09, 4.3, 2.96], [0.25, 2.6, 5.28], [1.7, 0.09, 5.28], [6.06, -2.4, 5.31], [6.09, 2.58, 5.27], [7.52, 0.09, 5.28], [3.14, 2.59, 5.22], [3.17, 7.61, 5.32], [4.61, 5.13, 5.33], [0.3, 7.61, 5.29], [3.11, 0.88, 7.58], [4.58, -1.6, 7.67], [0.2, 0.87, 7.68], [0.27, 5.89, 7.66], [1.66, 3.4, 7.56], [6.04, 0.86, 7.64], [5.93, 5.83, 7.87], [7.44, 3.44, 7.68], [3.16, 5.77, 8.0], [6.2, -0.7, 10.21], [7.36, -3.41, 10.09], [3.09, -0.57, 9.99], [4.61, 1.71, 9.91], [0.24, 4.3, 10.14], [0.32, 9.32, 10.1], [1.68, 6.67, 10.34], [-0.19, 6.94, 12.6], [5.89, 5.36, 12.04], [2.44, 8.06, 12.44], [5.98, 2.73, 11.94], [2.4, 3.34, 12.26], [1.71, 0.57, 12.15], [4.82, 4.37, 10.04]]}, "notes_on_the_results": {"doubts": ["For W in place of Al, with one Al vacancy, at the interface: its lowest form has an atom on another element's site, and might come apart. Such forms weren't sought systematically, so other cells may have one that was missed. In r²SCAN, at the relaxations' settings, it lies 0.39 eV under the lowest relaxed form with none, from which its barriers would be that much lower. The relaxed hops of its routes don't pass that form, so its barriers assume equilibrium between the forms, and leaving it may take more."]}, "run_times": ["search for forms and paths on the learned potential PET-MAD (147 atoms): 8,384 s on 16 vCPUs (AMD EPYC).", "r²SCAN relaxations of forms, paths and saddles in our DFT code, 17 runs (147 atoms): 10 to 298 s each on one H100.", "force constants on the learned potential PET-MAD, from which DFT's optimiser starts, 11 runs (147 atoms): 42 to 477 s each on 8 vCPUs (AMD EPYC, Intel Xeon).", "search for forms and paths on the learned potential PET-MAD, 17 runs (107 to 147 atoms): 4 to 3,029 s each on 8 vCPUs (AMD EPYC, Intel Xeon).", "r²SCAN single point, with a search for lower electronic states, in our DFT code, 4 runs (147 atoms): 35 to 58 s each on one H100.", "PBEsol stresses of the perfect crystal, for its lattice, in our DFT code (4 atoms): 5 s on 16 vCPUs (AMD EPYC).", "PBEsol single point, with a search for lower electronic states, in our DFT code, 2 runs (147 atoms): 20 to 24 s each on one H100.", "RPBE stresses of the perfect crystal, for its lattice, in our DFT code (4 atoms): 5 s on 16 vCPUs (AMD EPYC).", "RPBE single point, with a search for lower electronic states, in our DFT code, 2 runs (147 atoms): 21 to 26 s each on one H100.", "r²SCAN single point, with a search for lower electronic states, in our DFT code (148 atoms): 692 s on 16 vCPUs (AMD EPYC).", "PBEsol single point, with a search for lower electronic states, in our DFT code (148 atoms): 256 s on 16 vCPUs (AMD EPYC).", "RPBE single point, with a search for lower electronic states, in our DFT code (148 atoms): 283 s on 16 vCPUs (AMD EPYC).", "r²SCAN relaxations of forms, paths and saddles in our DFT code, 3 runs (107 atoms): 293 to 412 s each on 8 vCPUs (AMD EPYC 9755, Intel Xeon 6975P-C).", "r²SCAN single point, with a search for lower electronic states, in our DFT code, 4 runs (107 to 108 atoms): 405 to 529 s each on 8 vCPUs (AMD EPYC, AMD EPYC 9755).", "PBEsol single point, with a search for lower electronic states, in our DFT code, 3 runs (107 to 108 atoms): 174 to 245 s each on 8 vCPUs (AMD EPYC, AMD EPYC 9755, Intel Xeon 6975P-C).", "RPBE single point, with a search for lower electronic states, in our DFT code, 3 runs (107 to 108 atoms): 138 to 236 s each on 8 vCPUs (AMD EPYC, AMD EPYC 9755)."]}